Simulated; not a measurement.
{"material": "Fm-3m SrSe(100) on Ia-3 Sc₂O₃(100)", "family": "junctions of semiconductors and insulators", "design": {"substrate": "Sc2O3", "film": "SrSe", "fit": 1}, "method": "One abrupt interface between two stoichiometric slabs in vacuum, at 0 K, with the film strained to the substrate. Indices are on the axes of each space group's standard setting. Each crystal was relaxed beforehand in r²SCAN+rVV10 in VASP. The learned potential PET-MAD ranked its faces and endings, and with D3 chose the arrangement, and but for magnetic metals and some other magnets set the film's thinning and inner displacements and each slab's far face, which DFT holds as they are. r²SCAN+rVV10 in our DFT code (PAW, 480 eV, dipole correction) relaxed up to 6 Å on each side of the interface, and the same atoms of each slab alone, for up to three pairs of endings. The values are those of the pair with the highest work of separation less the cost of its two cuts, which is the potential's less what the bare slabs gain in DFT. Band edges are those of the unstrained bulk crystals in HSE06, plus any spin–orbit shift from r²SCAN in VASP, lined up by the atoms' potentials in each slab's middle, and followed to the interface along any field there.", "check_against_measurements": {"summary": "The valence offsets were compared with published measurements on 103 pairs, whatever face was measured, and the conduction offsets on 40, many of them derived from measured gaps. They were 0.91 and 0.93 eV off (root mean square). Half of the valence offsets were within 0.38 eV, but 19 missed by over 1 eV, and the worst by 3.9 eV. Sorted afterwards, those with a face that is said to be made neutral by a partly filled plane, or with a warning of a field, did no better than predicting no change, and those with a gap of over 6 eV were about 1.2 eV off. The work and the dipole are unchecked. About a fifth of the library was added after this comparison: most of its magnets, ordered alloys and semimetals, every crystal of over 24 atoms, and those with Pr, Nd or a noble gas.", "properties": {"valence offset": {"bar": "missed, with a mean error in a change of 0.92 eV, against a bar of 0.35 and 1.76 for predicting no change", "least_change_taken_as_resolved": "0.95 eV"}, "conduction offset": {"bar": "missed, with a mean error in a change of 0.70 eV, against a bar of 0.35 and 1.42 for predicting no change", "least_change_taken_as_resolved": "0.95 eV"}}}, "known_limit": "Our DFT code often warns that a k-mesh, which is shifted off Γ, lacks the crystal's symmetry. For 107 bulk crystals with that warning, the HSE06 gaps were within 0.1 eV of VASP's. Its effect on the slabs is untested.", "warnings": ["Only those faces of Sc₂O₃ that have small cells were tried, so it may have one of lower energy.", "Nothing tests how far the two crystals would react in time, or whether this interface could be grown. Other faces, endings or oxygen contents can give very different values."], "caution": "Some of these results are doubtful; see the notes after them.", "substrate": {"formula": "Sc2O3", "space_group": "Ia-3", "lattice_lengths_A": [9.841, 9.841, 9.841], "face": "(100)", "cells_in_the_ending": 1, "outer_planes_before_relaxing": "O, Sc₂ at 1.2 Å, Sc₂ at 1.5 Å, O₇ at 2.3 Å (the cut goes through a plane of O₈, and leaves it partly filled, with O)", "on_the_relaxed_bare_face": "each element's outermost atom lies at a depth of 0.0 Å for O and 1.2 Å for Sc", "hse06_gap_eV": 5.69, "r2scan_rvv10_gap_without_spin_orbit_coupling_eV": 4.42, "spin_orbit_coupling_included": false, "bare_ionisation_energy_eV": 6.22, "bare_electron_affinity_eV": 0.54}, "film": {"formula": "SrSe", "space_group": "Fm-3m", "lattice_lengths_A": [6.251, 6.251, 6.251], "face": "(100)", "cells_in_the_ending": 1, "outer_planes_before_relaxing": "SrSe, SrSe at 3.1 Å", "on_the_relaxed_bare_face": "each element's outermost atom lies at a depth of 0.0 Å for Se and 0.1 Å for Sr", "note": "The lattice lengths are the unstrained crystal's, and the bare levels the strained film's.", "hse06_gap_eV": 2.94, "r2scan_rvv10_gap_without_spin_orbit_coupling_eV": 2.6, "spin_orbit_coupling_included": true, "bare_ionisation_energy_eV": 4.9, "bare_electron_affinity_eV": 1.96}, "fit": "5 cells of SrSe(100) on 1 of Sc₂O₃(100), with [031] along [001], in 96.9 Å² and 220 atoms; the film is strained by −0.4% and −0.4% in the plane and +0.4% along its normal", "values": {"valence_offset_eV": 2.45, "conduction_offset_eV": -0.3, "work_of_separation_J_per_m2": 1.21, "shortest_distance_across_A": 2.38, "interface_dipole_eV": 1.13, "alignment": "straddling (type I), with the lower conduction edge in SrSe and the higher valence edge in SrSe"}, "standard_errors": {}, "definitions": {"valence_offset_eV": "The film's valence edge less the substrate's.", "conduction_offset_eV": "The film's conduction edge less the substrate's.", "work_of_separation_J_per_m2": "The energy to part the interface into two relaxed slabs, with the film still strained.", "shortest_distance_across_A": "The shortest distance between an atom of the substrate and one of the film.", "interface_dipole_eV": "How far joining raises the film's levels against the substrate's, from where a common vacuum level puts them."}, "search": ["the learned potential PET-MAD, with D3's dispersion, relaxed 32 placings of 2 pairs of endings, and has a work of separation of 1.29 J/m² for this one", "Sc₂O₃ ends, before relaxing and in one cell of its face, in O, Sc₂ at 1.2 Å, Sc₂ at 1.5 Å, O₇ at 2.3 Å (the cut goes through a plane of O₈, and leaves it partly filled, with O)", "SrSe ends, before relaxing and in one cell of its face, in SrSe, SrSe at 3.1 Å"], "other_endings": ["in the same DFT with Sc₂O₃ ending in O₂, Sc₂ at 1.2 Å, Sc₂ at 1.5 Å, O₆ at 2.3 Å (the cut goes through a plane of O₈, and leaves it partly filled, with O₂), which ranks 0.35 J/m² behind: valence offset +1.85 eV, conduction offset −0.89 eV, dipole −1.15 eV and work of separation 0.75 J/m², with a bare ionisation energy of 7.90 eV for Sc₂O₃ and Sr–O nearest across (its joined cell's furthest atom, of Se, moved 0.90 Å)"], "bonding": "shortest distance across 2.38 Å (Sr–O, the film's atom first); contacts within 1.17 times their covalent radii and 0.7 Å of both atoms' shortest: Sr–O 7.2 per nm² at 2.38–3.04 Å, Se–Sc 5.2 per nm² at 2.70–2.88 Å", "structure": {"cell_A": [[9.841, 0.0, 0.0], [0.0, 9.841, 0.0], [0.0, 0.0, 51.84]], "symbols": "O Sc Sc Sc Sc O O O O O O O O O O O Sc Sc Sc Sc Sc Sc Sc Sc O O O O O O O O O O O O Sc Sc Sc Sc Sc Sc Sc Sc O O O O O O O O O O O O Sc Sc Sc Sc Sc Sc Sc Sc O O O O O O O O O O O O Sc Sc Sc Sc Sc Sc Sc Sc O O O O O O O O O O O O Sc Sc Sc Sc Sc Sc Sc Sc O O O O O O O O O O O O Sc Sc Sc Sc Sc Sc Sc Sc O O O O O O O O O O O O Sc Sc Sc Sc Sc Sc Sc Sc O O O O O O O O O O O Sc Sc Sc Sc O Sr Se Sr Se Sr Se Sr Se Sr Se Sr Se Sr Se Sr Se Sr Se Sr Se Sr Se Sr Se Sr Se Sr Se Sr Se Sr Se Sr Se Sr Se Sr Se Sr Se Sr Se Sr Se Sr Se Sr Se Sr Se Sr Se Sr Se Sr Se Sr Se Sr Se", "substrate_atoms": 160, "positions_from_the_learned_potential_A": [[8.39, 6.14, 6.74], [4.57, 7.18, 7.93], [9.37, 7.32, 7.9], [2.41, 0.12, 8.26], [7.64, 4.93, 8.12], [1.34, 8.16, 8.45], [8.88, 3.5, 8.81], [6.15, 6.56, 8.72], [3.66, 1.53, 8.75], [3.5, 5.94, 8.84], [8.45, 8.69, 8.9], [6.58, 0.97, 8.94], [6.22, 3.91, 9.2], [1.18, 1.06, 9.36], [8.75, 6.11, 9.4], [3.91, 8.7, 8.95], [7.35, 7.49, 10.2], [7.42, 2.4, 9.91], [2.57, 2.32, 10.24], [2.43, 7.29, 10.13], [5.1, 0.45, 9.95], [9.69, 4.53, 10.3], [9.76, 9.53, 10.19], [5.03, 5.15, 10.14], [8.8, 1.18, 11.12], [3.89, 3.72, 11.08], [5.93, 8.7, 11.08], [1.1, 6.07, 11.05], [3.43, 1.04, 11.45], [1.53, 8.73, 11.36], [6.45, 6.02, 11.43], [8.31, 3.84, 11.5], [3.75, 6.43, 11.51], [6.11, 1.56, 11.51], [8.65, 8.36, 11.6], [1.2, 3.4, 11.41], [2.49, 4.91, 12.23], [7.33, 0.06, 12.25], [9.48, 2.44, 12.6], [0.35, 7.39, 12.6], [5.26, 7.39, 12.58], [4.62, 2.43, 12.6], [7.37, 4.92, 12.96], [2.47, 9.83, 12.93], [6.09, 3.4, 13.65], [3.75, 8.32, 13.65], [1.17, 1.52, 13.65], [8.67, 6.44, 13.65], [6.44, 8.78, 13.75], [8.32, 1.07, 13.75], [3.4, 3.85, 13.75], [1.52, 5.99, 13.75], [1.07, 8.67, 14.11], [5.99, 6.09, 14.11], [3.85, 1.17, 14.11], [8.78, 3.75, 14.11], [2.46, 2.46, 15.04], [2.46, 7.38, 15.04], [7.38, 7.38, 15.04], [7.38, 2.46, 15.04], [0.0, 5.27, 15.04], [4.92, 9.49, 15.04], [4.92, 4.57, 15.04], [0.0, 0.35, 15.04], [3.85, 6.09, 15.98], [8.78, 8.67, 15.98], [1.07, 3.75, 15.98], [5.99, 1.17, 15.98], [8.32, 5.99, 16.33], [6.44, 3.85, 16.33], [1.52, 1.07, 16.33], [3.4, 8.78, 16.33], [8.67, 1.52, 16.44], [1.17, 6.44, 16.44], [3.75, 3.4, 16.44], [6.09, 8.32, 16.44], [7.38, 0.0, 17.15], [2.46, 4.92, 17.15], [4.57, 7.38, 17.5], [5.27, 2.46, 17.5], [0.35, 2.46, 17.5], [9.49, 7.38, 17.5], [2.46, 0.0, 17.86], [7.38, 4.92, 17.86], [1.17, 8.32, 18.57], [8.67, 3.4, 18.57], [6.09, 6.44, 18.57], [3.75, 1.52, 18.57], [1.52, 3.85, 18.67], [3.4, 5.99, 18.67], [8.32, 8.78, 18.67], [6.44, 1.07, 18.67], [5.99, 3.75, 19.03], [1.07, 1.17, 19.03], [8.78, 6.09, 19.03], [3.85, 8.67, 19.03], [7.38, 7.38, 19.96], [7.38, 2.46, 19.96], [2.46, 2.46, 19.96], [2.46, 7.38, 19.96], [4.92, 0.35, 19.96], [0.0, 4.57, 19.96], [0.0, 9.49, 19.96], [4.92, 5.27, 19.96], [8.78, 1.17, 20.9], [3.85, 3.75, 20.9], [5.99, 8.67, 20.9], [1.07, 6.09, 20.9], [3.4, 1.07, 21.25], [1.52, 8.78, 21.25], [6.44, 5.99, 21.25], [8.32, 3.85, 21.25], [3.75, 6.44, 21.36], [6.09, 1.52, 21.36], [8.67, 8.32, 21.36], [1.17, 3.4, 21.36], [2.48, 4.9, 22.04], [7.37, 0.03, 22.04], [9.49, 2.46, 22.41], [0.37, 7.41, 22.39], [5.23, 7.41, 22.38], [4.56, 2.45, 22.43], [7.35, 4.91, 22.75], [2.48, 9.82, 22.77], [6.08, 3.43, 23.41], [3.74, 8.3, 23.51], [1.2, 1.51, 23.48], [8.68, 6.42, 23.56], [6.38, 8.84, 23.54], [8.31, 1.1, 23.59], [3.38, 3.81, 23.64], [1.57, 6.0, 23.51], [1.07, 8.68, 23.92], [5.97, 6.13, 23.91], [3.87, 1.14, 23.97], [8.73, 3.76, 23.94], [2.49, 2.37, 24.93], [2.49, 7.38, 24.96], [7.34, 7.55, 24.66], [7.32, 2.49, 24.84], [0.16, 5.26, 24.67], [4.79, 9.42, 25.02], [4.88, 4.67, 24.83], [0.02, 0.34, 24.8], [3.74, 5.95, 25.91], [8.67, 8.77, 25.61], [1.08, 3.72, 25.63], [5.98, 1.11, 25.93], [6.29, 3.85, 26.01], [1.36, 1.06, 26.23], [3.34, 8.7, 26.2], [8.5, 1.64, 26.44], [0.99, 6.42, 26.13], [3.57, 3.25, 26.62], [6.16, 8.23, 26.16], [7.43, 9.65, 26.8], [2.18, 5.0, 26.9], [5.31, 2.58, 27.17], [0.32, 2.48, 27.18], [0.96, 4.07, 28.22], [2.37, 6.21, 45.02], [3.35, 3.26, 45.1], [3.35, 3.25, 41.98], [2.36, 6.21, 41.95], [2.36, 6.21, 38.84], [3.35, 3.26, 38.84], [3.35, 3.26, 35.7], [2.36, 6.21, 35.7], [2.42, 6.3, 32.53], [3.33, 3.26, 32.61], [2.95, 3.28, 29.62], [2.54, 6.43, 29.41], [4.33, 0.3, 45.02], [5.32, 7.19, 45.1], [5.32, 7.19, 41.98], [4.33, 0.3, 41.95], [4.33, 0.3, 38.84], [5.31, 7.19, 38.84], [5.31, 7.19, 35.7], [4.33, 0.3, 35.7], [4.26, 0.23, 32.45], [5.35, 7.23, 32.62], [5.08, 7.12, 27.93], [4.57, 0.61, 29.07], [8.27, 8.18, 45.02], [9.25, 5.22, 45.1], [9.26, 5.22, 41.98], [8.27, 8.18, 41.95], [8.27, 8.18, 38.84], [9.25, 5.22, 38.84], [9.25, 5.22, 35.7], [8.27, 8.18, 35.7], [8.28, 8.18, 32.49], [9.28, 5.21, 32.44], [9.3, 5.52, 29.34], [8.05, 8.3, 29.07], [0.4, 2.27, 45.02], [1.38, 9.16, 45.1], [1.38, 9.16, 41.98], [0.4, 2.27, 41.95], [0.39, 2.27, 38.84], [1.38, 9.16, 38.84], [1.38, 9.16, 35.7], [0.39, 2.27, 35.7], [0.41, 2.19, 32.65], [1.37, 9.13, 32.69], [1.78, 9.11, 27.98], [0.5, 1.46, 29.69], [6.3, 4.24, 45.02], [7.29, 1.29, 45.1], [7.29, 1.29, 41.98], [6.3, 4.24, 41.95], [6.3, 4.24, 38.84], [7.28, 1.29, 38.84], [7.28, 1.29, 35.7], [6.3, 4.24, 35.7], [6.26, 4.33, 32.5], [7.23, 1.31, 32.73], [7.39, 1.36, 29.87], [6.3, 4.15, 29.27]], "relaxed_positions_A": [[8.39, 6.14, 6.74], [4.57, 7.18, 7.93], [9.37, 7.32, 7.9], [2.41, 0.12, 8.26], [7.64, 4.93, 8.12], [1.34, 8.16, 8.45], [8.88, 3.5, 8.81], [6.15, 6.56, 8.72], [3.66, 1.53, 8.75], [3.5, 5.94, 8.84], [8.45, 8.69, 8.9], [6.58, 0.97, 8.94], [6.22, 3.91, 9.2], [1.18, 1.06, 9.36], [8.75, 6.11, 9.4], [3.91, 8.7, 8.95], [7.35, 7.49, 10.2], [7.42, 2.4, 9.91], [2.57, 2.32, 10.24], [2.43, 7.29, 10.13], [5.1, 0.45, 9.95], [9.69, 4.53, 10.3], [9.76, 9.53, 10.19], [5.03, 5.15, 10.14], [8.8, 1.18, 11.12], [3.89, 3.72, 11.08], [5.93, 8.7, 11.08], [1.1, 6.07, 11.05], [3.43, 1.04, 11.45], [1.53, 8.73, 11.36], [6.45, 6.02, 11.43], [8.31, 3.84, 11.5], [3.75, 6.43, 11.51], [6.11, 1.56, 11.51], [8.65, 8.36, 11.6], [1.2, 3.4, 11.41], [2.49, 4.91, 12.23], [7.33, 0.06, 12.25], [9.48, 2.44, 12.6], [0.35, 7.39, 12.6], [5.26, 7.39, 12.58], [4.62, 2.43, 12.6], [7.37, 4.92, 12.96], [2.47, 9.83, 12.93], [6.09, 3.4, 13.65], [3.75, 8.32, 13.65], [1.17, 1.52, 13.65], [8.67, 6.44, 13.65], [6.44, 8.78, 13.75], [8.32, 1.07, 13.75], [3.4, 3.85, 13.75], [1.52, 5.99, 13.75], [1.07, 8.67, 14.11], [5.99, 6.09, 14.11], [3.85, 1.17, 14.11], [8.78, 3.75, 14.11], [2.46, 2.46, 15.04], [2.46, 7.38, 15.04], [7.38, 7.38, 15.04], [7.38, 2.46, 15.04], [0.0, 5.27, 15.04], [4.92, 9.49, 15.04], [4.92, 4.57, 15.04], [0.0, 0.35, 15.04], [3.85, 6.09, 15.98], [8.78, 8.67, 15.98], [1.07, 3.75, 15.98], [5.99, 1.17, 15.98], [8.32, 5.99, 16.33], [6.44, 3.85, 16.33], [1.52, 1.07, 16.33], [3.4, 8.78, 16.33], [8.67, 1.52, 16.44], [1.17, 6.44, 16.44], [3.75, 3.4, 16.44], [6.09, 8.32, 16.44], [7.38, 0.0, 17.15], [2.46, 4.92, 17.15], [4.57, 7.38, 17.5], [5.27, 2.46, 17.5], [0.35, 2.46, 17.5], [9.49, 7.38, 17.5], [2.46, 0.0, 17.86], [7.38, 4.92, 17.86], [1.17, 8.32, 18.57], [8.67, 3.4, 18.57], [6.09, 6.44, 18.57], [3.75, 1.52, 18.57], [1.52, 3.85, 18.67], [3.4, 5.99, 18.67], [8.32, 8.78, 18.67], [6.44, 1.07, 18.67], [5.99, 3.75, 19.03], [1.07, 1.17, 19.03], [8.78, 6.09, 19.03], [3.85, 8.67, 19.03], [7.38, 7.38, 19.96], [7.38, 2.46, 19.96], [2.46, 2.46, 19.96], [2.46, 7.38, 19.96], [4.92, 0.35, 19.96], [0.0, 4.57, 19.96], [0.0, 9.49, 19.96], [4.92, 5.27, 19.96], [8.78, 1.17, 20.9], [3.85, 3.75, 20.9], [5.99, 8.67, 20.9], [1.07, 6.09, 20.9], [3.4, 1.07, 21.25], [1.52, 8.78, 21.25], [6.44, 5.99, 21.25], [8.32, 3.85, 21.25], [3.75, 6.44, 21.36], [6.09, 1.52, 21.36], [8.67, 8.32, 21.36], [1.17, 3.4, 21.36], [2.48, 4.9, 22.05], [7.37, 0.03, 22.06], [9.49, 2.46, 22.43], [0.37, 7.41, 22.41], [5.23, 7.4, 22.4], [4.56, 2.45, 22.44], [7.35, 4.91, 22.77], [2.48, 9.83, 22.79], [6.08, 3.41, 23.43], [3.74, 8.3, 23.52], [1.19, 1.52, 23.49], [8.68, 6.42, 23.57], [6.39, 8.82, 23.54], [8.31, 1.09, 23.59], [3.38, 3.82, 23.63], [1.57, 6.0, 23.51], [1.06, 8.69, 23.92], [5.96, 6.12, 23.92], [3.87, 1.15, 23.97], [8.74, 3.75, 23.94], [2.49, 2.38, 24.94], [2.48, 7.39, 24.98], [7.32, 7.54, 24.7], [7.33, 2.49, 24.86], [0.16, 5.26, 24.69], [4.79, 9.43, 25.04], [4.87, 4.65, 24.87], [0.01, 0.36, 24.84], [3.74, 5.98, 25.89], [8.66, 8.77, 25.61], [1.1, 3.74, 25.64], [6.0, 1.12, 25.93], [6.34, 3.86, 26.03], [1.39, 1.08, 26.23], [3.32, 8.73, 26.19], [8.54, 1.62, 26.4], [0.99, 6.43, 26.13], [3.63, 3.29, 26.52], [6.14, 8.23, 26.19], [7.43, 9.66, 26.82], [2.2, 5.03, 26.92], [5.33, 2.6, 27.19], [0.34, 2.48, 27.2], [1.0, 4.07, 28.23], [2.38, 6.21, 45.08], [3.36, 3.26, 45.16], [3.37, 3.26, 42.04], [2.38, 6.21, 42.01], [2.38, 6.21, 38.9], [3.36, 3.26, 38.9], [3.36, 3.26, 35.76], [2.38, 6.21, 35.76], [2.44, 6.3, 32.6], [3.34, 3.26, 32.65], [2.96, 3.29, 29.69], [2.56, 6.43, 29.41], [4.35, 0.3, 45.08], [5.33, 7.19, 45.16], [5.33, 7.19, 42.04], [4.35, 0.3, 42.01], [4.34, 0.3, 38.9], [5.33, 7.19, 38.9], [5.33, 7.19, 35.76], [4.34, 0.3, 35.76], [4.28, 0.24, 32.56], [5.37, 7.23, 32.64], [5.13, 7.14, 28.03], [4.58, 0.62, 29.04], [8.28, 8.18, 45.08], [9.27, 5.22, 45.16], [9.27, 5.22, 42.04], [8.28, 8.18, 42.01], [8.28, 8.18, 38.9], [9.26, 5.23, 38.9], [9.26, 5.23, 35.76], [8.28, 8.18, 35.76], [8.29, 8.17, 32.58], [9.29, 5.2, 32.47], [9.33, 5.5, 29.4], [8.04, 8.3, 29.08], [0.41, 2.27, 45.08], [1.39, 9.16, 45.16], [1.4, 9.16, 42.04], [0.41, 2.27, 42.01], [0.41, 2.27, 38.9], [1.39, 9.16, 38.9], [1.39, 9.16, 35.76], [0.41, 2.27, 35.76], [0.42, 2.19, 32.72], [1.38, 9.13, 32.72], [1.81, 9.13, 28.03], [0.49, 1.48, 29.71], [6.32, 4.24, 45.08], [7.3, 1.29, 45.16], [7.3, 1.29, 42.04], [6.31, 4.24, 42.01], [6.31, 4.24, 38.9], [7.3, 1.29, 38.9], [7.3, 1.29, 35.76], [6.31, 4.24, 35.76], [6.27, 4.33, 32.58], [7.25, 1.31, 32.77], [7.39, 1.35, 29.92], [6.27, 4.16, 29.29]], "largest_force_eV_per_A": 0.009}, "notes_on_the_results": {"warnings": ["Sc₂O₃'s bare levels, and so the dipole, are those of its partly filled plane, and may be far from a real surface's. So may the line-up, where the crystals hardly bond.", "The joined cell has rearranged, moving an atom of Sr in SrSe by 1.5 Å, and another search could end elsewhere."]}, "run_times": ["structure search with the learned potential PET-MAD and D3 (220 atoms): 361 s on 16 vCPUs (Intel Xeon).", "r²SCAN+rVV10 potentials and edges of a bulk crystal in our DFT code, 2 runs (2 to 40 atoms): 7 to 10 s each on 16 vCPUs (Intel Xeon).", "HSE06 band edges of a bulk crystal in our DFT code (40 atoms): 41 s on 60 vCPUs (AMD EPYC).", "HSE06 band edges of a bulk crystal in our DFT code (2 atoms): 6 s on 16 vCPUs (AMD EPYC).", "r²SCAN+rVV10 relaxation of a slab in our DFT code, 5 runs (60 to 220 atoms): 64 to 1,353 s each on 16 vCPUs (AMD EPYC, Intel Xeon).", "r²SCAN+rVV10 single point of a slab in our DFT code, 5 runs (60 to 220 atoms): 49 to 350 s each on 16 vCPUs (AMD EPYC, Intel Xeon)."]}